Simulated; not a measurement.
{"formula": "Mo3As7", "space_group": "Im-3m", "property": "plasma frequency and Fermi velocity", "method": {"name": "r²SCAN", "program": "The DFT code and BoltzTraP2 26.3.1", "known_error": "In our tests on 28 metals, its plasma frequencies missed the measured ones by 13% in the median and were mostly too high, most of all in the magnets Fe and FeSn, at 1.7 and 2.6 times the measured."}, "notes": ["BoltzTraP2 interpolated the bands from 413 irreducible k-points. The sums over the Fermi surface are at 300 K, without spin–orbit coupling. The plasma frequency is Drude's, unscreened. All electrons are taken to have one mean free path λ, which isn't calculated. Correlations that make electrons heavier are left out."], "values": {"plasma_frequency_eV": 1.91, "rms_fermi_velocity_1e5_m_per_s": 2.25, "resistivity_times_mean_free_path_1e-16_ohm_m2": 33.4}, "structure": {"cell": {"a": 8.879}, "sites": [["Mo", "12e", 0.3371, 0, 0], ["As", "12d", 0.25, 0, 0.5], ["As", "16f", 0.1689, 0.1689, 0.1689]], "relaxed_in": "r²SCAN", "starting_structure": "a guess, made by putting other elements into another crystal's structure, and relaxing or resizing it with learned potentials"}, "ground_state": {"method": "r²SCAN", "program": "dft", "energy_above_hull_meV_per_atom": 82, "magnetic_order": "none"}, "notes_on_the_results": {"notes": ["On their own k-mesh, these sums have 0.48 states per eV and atom at the Fermi level."]}, "run_times": {"this_property": ["r²SCAN single point with band energies (20 atoms, 5×5×5 k-mesh, bands at 16 k-points): 25 s on 4 vCPUs (Intel Xeon).", "r²SCAN single point with band energies, 8 runs (20 atoms, 5×5×5 k-mesh): from 19 s (bands at 35 k-points) to 93 s (bands at 320 k-points) on 16 vCPUs (Intel Xeon), summing to 6.7 min.", "BoltzTraP2, band interpolation and Boltzmann transport, 5 runs (20 atoms, 8 bands): from 3 s (16 irreducible k-points) to 8 s (413 irreducible k-points) on 4 vCPUs (AMD EPYC), summing to 23 s.", "Together these used 1.8 vCPU-hours."]}}